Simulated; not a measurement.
{"formula": "ZrTi2Sn", "space_group": "Cmcm", "property": "magnetic ground state among collinear orders", "method": {"name": "r²SCAN", "program": "dft", "known_error": "On metals with no moment on V to Ni or in an f shell in our tests, it told rightly whether a magnet has a net moment or is an antiferromagnet in 4 of 7, gave moments to 7 of 18 that have no magnetic order, and made weak magnets' moments several times too large. Its competing phases and elements may have used any of our builds. Put on one zero, their energies agreed within 0.13 meV per atom in nine of ten, but about one magnetic run in fifty ended in another state."}, "notes": ["The moments are spins alone, and a site's is that within a sphere whose radius is about 0.4 of its atom's shortest bond.", "A label such as Ti1 counts that element's sites, in the structure's order.", "The values with spin–orbit coupling rest on a further run, with no atom moved and the spins started along c. All the others leave it out."], "caution": "Some of these results are doubtful; see the notes after them.", "structure": {"cell": {"a": 3.995, "b": 20.075, "c": 4.014}, "sites": [["Zr", "4c", 0, 0.1964, 0.25], ["Ti", "4c", 0, 0.5505, 0.25], ["Ti", "4c", 0, 0.9494, 0.25], ["Sn", "4c", 0, 0.3436, 0.25]], "relaxed_in": "r²SCAN", "starting_structure": "a guess, made by putting other elements into another crystal's structure, and relaxing or resizing it with learned potentials"}, "values": {"magnetic_order": "antiferromagnetic", "kind_of_order_is_decided_in_this_method": false, "net_moment_μB_per_formula_unit": 0.0, "site_moments_μB": {"Ti1": [0.41, -0.41]}, "with_spin_orbit": {"sizes_of_spin_moments_μB": {"Ti": {"from": 0.0, "to": 0.4}}}, "without_it_on_the_same_k_points": {"sizes_of_spin_moments_μB": {"Ti": {"from": 0.0, "to": 0.4}}}, "list_of_orders": [{"order": "the ground state's order (spins opposed in all of the Ti1–Ti1 pairs at 2.83 Å)", "energy_meV_per_magnetic_atom": -1.5}, {"order": "no moments", "energy_meV_per_magnetic_atom": 0}]}, "ground_state": {"method": "r²SCAN", "program": "dft", "energy_above_hull_meV_per_atom": 0}, "notes_on_the_results": {"notes": ["By their coarse meshes of k-points, the list's energies can be several meV off.", "The magnetic order is undecided, since the lowest states are too close to rank with confidence. The values are for one of them. Spins are opposed in all of the Ti1–Ti1 pairs at 2.85 Å and in all at 4.00 Å. The spins form alternating (112) layers, 1.8 Å apart. Only some starts reach its moments, and DFT often gives such a metal moments that the real one lacks, so this one's may not be real.", "This is the lowest state found from ten collinear starts. The list's distances and energies, per magnetic atom, are from rougher runs with fewer k-points, on the structure relaxed from parallel spins. With the two compared states relaxed and with the full k-points, this state lies 2.4 meV per magnetic atom below the state without moments. The atoms that count as magnetic here are half of the Ti."]}}